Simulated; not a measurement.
{"material": "P-1 In₄Sn₃O₁₂(001) on P-3m1 CaMg₂Bi₂(0001)", "family": "junctions of semiconductors and insulators", "design": {"substrate": "CaMg2Bi2", "film": "In4Sn3O12", "fit": 1}, "method": "One abrupt interface between two stoichiometric slabs in vacuum, at 0 K, with the film strained to the substrate. Indices are on the axes of each space group's standard setting. Each crystal was relaxed beforehand in r²SCAN+rVV10 in VASP. The learned potential PET-MAD ranked its faces and endings, and with D3 chose the arrangement, and but for magnetic metals and some other magnets set the film's thinning and inner displacements and each slab's far face, which DFT holds as they are. r²SCAN+rVV10 in our DFT code (PAW, 480 eV, dipole correction) relaxed up to 6 Å on each side of the interface, and the same atoms of each slab alone, for up to three pairs of endings. The values are those of the pair with the highest work of separation less the cost of its two cuts, which is the potential's less what the bare slabs gain in DFT. Band edges are those of the unstrained bulk crystals in HSE06, plus any spin–orbit shift, lined up by the atoms' potentials in each slab's middle, and followed to the interface along any field there. The spin–orbit shifts of CaMg₂Bi₂ are HSE06's own, on that build. They're how far the whole zone's edges move, against the mean potential, when the coupling is turned on. The spin–orbit shifts of In₄Sn₃O₁₂ are from r²SCAN in VASP.", "check_against_measurements": {"summary": "The valence offsets were compared with published measurements on 103 pairs, whatever face was measured, and the conduction offsets on 40, many of them derived from measured gaps. They were 0.91 and 0.93 eV off (root mean square). Half of the valence offsets were within 0.38 eV, but 19 missed by over 1 eV, and the worst by 3.9 eV. Sorted afterwards, those with a face that is said to be made neutral by a partly filled plane, or with a warning of a field, did no better than predicting no change, and those with a gap of over 6 eV were about 1.2 eV off. The work and the dipole are unchecked. About a fifth of the library was added after this comparison: most of its magnets, ordered alloys and semimetals, every crystal of over 24 atoms, and those with Pr, Nd or a noble gas.", "properties": {"valence offset": {"bar": "missed, with a mean error in a change of 0.92 eV, against a bar of 0.35 and 1.76 for predicting no change", "least_change_taken_as_resolved": "0.95 eV"}, "conduction offset": {"bar": "missed, with a mean error in a change of 0.70 eV, against a bar of 0.35 and 1.42 for predicting no change", "least_change_taken_as_resolved": "0.95 eV"}}}, "warnings": ["Only those faces of In₄Sn₃O₁₂ that have small cells were tried, so it may have one of lower energy.", "In₄Sn₃O₁₂ is an ordered cell, which stands for a crystal whose mixed atoms are usually disordered.", "Nothing tests how far the two crystals would react in time, or whether this interface could be grown. Other faces, endings or oxygen contents can give very different values."], "caution": "Some of these results are doubtful; see the notes after them.", "substrate": {"formula": "CaMg2Bi2", "space_group": "P-3m1", "lattice_lengths_A": [4.734, 4.734, 7.651], "face": "(0001)", "cells_in_the_ending": 1, "outer_planes_before_relaxing": "Mg, Bi at 1.0 Å, Ca at 2.8 Å", "on_the_relaxed_bare_face": "each element's outermost atom lies at a depth of 0.0 Å for Mg, 0.6 Å for Bi and 2.6 Å for Ca", "hse06_gap_eV": 0.5, "r2scan_rvv10_gap_without_spin_orbit_coupling_eV": 1.05, "spin_orbit_coupling_included": true, "bare_ionisation_energy_eV": 3.22, "bare_electron_affinity_eV": 2.72}, "film": {"formula": "In4Sn3O12", "space_group": "P-1", "lattice_lengths_A": [6.178, 6.266, 12.492], "face": "(001)", "cells_in_the_ending": 1, "outer_planes_before_relaxing": "InO₂, SnO at 0.7 Å, O at 1.5 Å, InO at 1.9 Å", "on_the_relaxed_bare_face": "each element's outermost atom lies at a depth of 0.0 Å for O, 0.4 Å for In and 1.2 Å for Sn", "note": "The lattice lengths are the unstrained crystal's, and the bare levels the strained film's.", "hse06_gap_eV": 2.77, "r2scan_rvv10_gap_without_spin_orbit_coupling_eV": 1.78, "spin_orbit_coupling_included": true, "bare_ionisation_energy_eV": 8.24, "bare_electron_affinity_eV": 5.47}, "fit": "2 cells of In₄Sn₃O₁₂(001) on 4 of CaMg₂Bi₂(0001), with [110] along [1-100], in 77.6 Å² and 212 atoms; the film is strained by +2.0% and −0.4% in the plane and −0.6% along its normal", "values": {"valence_offset_eV": null, "conduction_offset_eV": null, "work_of_separation_J_per_m2": 2.15, "shortest_distance_across_A": 1.92, "interface_dipole_eV": null, "alignment": null}, "standard_errors": {"work_of_separation_J_per_m2": 0.06, "valence_offset_eV": null, "conduction_offset_eV": null, "interface_dipole_eV": null, "shortest_distance_across_A": 0.01}, "definitions": {"valence_offset_eV": "The film's valence edge less the substrate's.", "conduction_offset_eV": "The film's conduction edge less the substrate's.", "work_of_separation_J_per_m2": "The energy to part the interface into two relaxed slabs, with the film still strained.", "shortest_distance_across_A": "The shortest distance between an atom of the substrate and one of the film.", "interface_dipole_eV": "How far joining raises the film's levels against the substrate's, from where a common vacuum level puts them.", "standard_errors": "Rough allowances for tied endings, a field in a slab, charge in r²SCAN's bands or a semimetal's gap on the k-mesh. They aren't statistical, and leave out the method's own error."}, "search": ["the learned potential PET-MAD, with D3's dispersion, relaxed 48 placings of 3 pairs of endings, and has a work of separation of 2.21 J/m² for this one", "CaMg₂Bi₂ ends, before relaxing and in one cell of its face, in Mg, Bi at 1.0 Å, Ca at 2.8 Å", "In₄Sn₃O₁₂ ends, before relaxing and in one cell of its face, in InO₂, SnO at 0.7 Å, O at 1.5 Å, InO at 1.9 Å"], "other_endings": null, "bonding": "shortest distance across 1.92 Å (O–Mg, the film's atom first); contacts within 1.17 times their covalent radii and 0.7 Å of both atoms' shortest: O–Mg 11.6 per nm² at 1.92–2.06 Å, In–Bi 3.9 per nm² at 2.93–3.34 Å, Sn–Bi 2.6 per nm² at 2.94–2.96 Å", "structure": {"cell_A": [[0.0, 8.2, 0.0], [-9.468, 0.0, 0.0], [0.0, 0.0, 60.48]], "symbols": "Mg Bi Ca Bi Mg Mg Bi Ca Bi Mg Mg Bi Ca Bi Mg Mg Bi Ca Bi Mg Mg Bi Ca Bi Mg Mg Bi Ca Bi Mg Mg Bi Ca Bi Mg Mg Bi Ca Bi Mg Mg Bi Ca Bi Mg Mg Bi Ca Bi Mg Mg Bi Ca Bi Mg Mg Bi Ca Bi Mg O O In Sn O O In O O Sn O O In O In O Sn O O O O Sn O In O In O O Sn O O In O O Sn In O O O O In Sn O O In O O Sn O O In O In O Sn O O O O Sn O In O In O O Sn O O In O O Sn In O O O O In Sn O O In O O Sn O O In O In O Sn O O O O Sn O In O In O O Sn O O In O O Sn In O O O O In Sn O O In O O Sn O O In O In O Sn O O O O Sn O In O In O O Sn O O In O O Sn In O O", "substrate_atoms": 60, "positions_from_the_learned_potential_A": [[-2.37, 1.37, 7.48], [-4.73, 2.74, 8.1], [-4.73, 0.0, 10.07], [-2.37, 1.37, 11.93], [-4.73, 2.73, 12.92], [-2.37, 1.37, 14.89], [-4.73, 2.73, 15.89], [-4.73, -0.0, 17.73], [-2.37, 1.37, 19.58], [-4.73, 2.73, 20.57], [-2.37, 1.37, 22.54], [-4.73, 2.69, 23.59], [-4.8, 8.07, 25.58], [-2.18, 1.68, 27.58], [-4.85, 2.82, 28.58], [-4.74, 5.47, 7.48], [-7.1, 6.84, 8.1], [-7.1, 4.1, 10.07], [-4.73, 5.47, 11.93], [-7.1, 6.83, 12.92], [-4.73, 5.47, 14.89], [-7.1, 6.83, 15.89], [-7.1, 4.1, 17.73], [-4.73, 5.47, 19.58], [-7.1, 6.83, 20.57], [-4.73, 5.47, 22.54], [-7.12, 6.84, 23.58], [-7.07, 4.06, 25.33], [-6.46, 6.01, 27.78], [-9.24, 6.51, 28.58], [-7.1, 1.37, 7.48], [-9.47, 2.74, 8.1], [-9.46, 0.0, 10.07], [-7.1, 1.37, 11.93], [0.0, 2.73, 12.92], [-7.1, 1.37, 14.89], [0.0, 2.73, 15.89], [0.0, 0.0, 17.73], [-7.1, 1.37, 19.58], [0.0, 2.73, 20.57], [-7.1, 1.37, 22.54], [-9.45, 2.73, 23.55], [-0.04, 0.09, 25.49], [-7.18, 1.56, 27.26], [-8.12, 3.86, 29.53], [-0.0, 5.47, 7.48], [-2.37, 6.84, 8.1], [-2.36, 4.1, 10.07], [0.0, 5.47, 11.93], [-2.37, 6.83, 12.92], [0.0, 5.47, 14.89], [-2.37, 6.83, 15.89], [-2.37, 4.1, 17.73], [0.0, 5.47, 19.58], [-2.37, 6.83, 20.57], [0.0, 5.47, 22.54], [-2.37, 6.86, 23.54], [-2.35, 4.04, 25.17], [-2.34, 6.2, 27.4], [-4.05, 8.0, 29.05], [-0.93, 1.39, 53.0], [-1.9, 6.75, 52.73], [-8.55, 1.92, 52.6], [-0.82, 5.32, 51.81], [-2.45, 4.17, 52.21], [-8.71, 4.1, 51.68], [-6.41, 4.46, 51.4], [-0.12, 6.94, 50.82], [-8.85, 1.42, 50.52], [-3.12, 3.76, 50.3], [-2.12, 2.02, 49.96], [-1.29, 4.69, 49.83], [-9.12, 3.24, 49.54], [-7.0, 3.62, 49.35], [-0.87, 6.36, 48.49], [-3.79, 3.47, 48.37], [-6.97, 5.37, 48.02], [-0.28, 2.07, 47.9], [-8.93, 4.79, 47.85], [-2.02, 5.29, 46.91], [-1.2, 8.01, 46.86], [-3.97, 4.72, 46.76], [-2.37, 2.46, 46.32], [-0.61, 3.76, 46.24], [-8.67, 2.39, 45.49], [-1.74, 6.83, 45.19], [-0.15, 5.36, 44.92], [-4.1, 3.91, 44.84], [-7.85, 6.24, 44.41], [-6.75, 4.54, 44.04], [-1.39, 3.14, 43.8], [-9.3, 1.56, 43.59], [-2.35, 5.94, 43.29], [-8.65, 5.89, 42.53], [-0.94, 4.71, 42.49], [-7.02, 3.79, 42.0], [-9.04, 3.21, 41.83], [-5.03, 4.68, 41.82], [-1.23, 6.25, 40.94], [-1.95, 3.62, 40.94], [-3.97, 3.05, 40.76], [-0.59, 2.12, 40.27], [-7.09, 5.05, 40.23], [-3.91, 4.99, 39.47], [-1.7, 5.27, 39.17], [-0.13, 3.69, 38.97], [-8.98, 6.4, 38.72], [-7.88, 4.69, 38.35], [-2.16, 7.02, 37.92], [-1.37, 1.48, 37.85], [-4.52, 4.11, 37.57], [-2.33, 4.44, 37.28], [-0.92, 3.07, 36.52], [-8.63, 4.38, 36.44], [-2.29, 6.21, 36.0], [-0.33, 7.02, 35.89], [-8.98, 1.55, 35.85], [-2.12, 2.04, 34.86], [-1.27, 4.76, 34.84], [-8.75, 5.58, 34.78], [-7.1, 3.32, 34.28], [-0.66, 0.49, 34.29], [-4.06, 3.19, 33.39], [-1.8, 3.55, 33.17], [-0.21, 2.11, 33.02], [-8.88, 4.78, 32.88], [-7.98, 2.97, 32.46], [-2.02, 5.39, 32.0], [-6.83, 4.0, 31.08], [-9.39, 6.45, 31.6], [-2.29, 2.72, 31.16], [-8.79, 2.31, 30.5], [-1.07, 1.26, 30.36], [-2.29, 4.66, 29.96], [-4.38, 4.01, 30.13], [-0.08, 5.11, 29.92], [-5.67, 5.49, 53.0], [-6.63, 2.65, 52.73], [-3.82, 6.02, 52.6], [-5.56, 1.22, 51.81], [-7.18, 0.07, 52.21], [-3.98, 8.2, 51.68], [-1.68, 0.36, 51.4], [-4.85, 2.84, 50.82], [-4.11, 5.52, 50.52], [-7.85, 7.86, 50.3], [-6.86, 6.12, 49.96], [-6.02, 0.59, 49.83], [-4.38, 7.34, 49.54], [-2.27, 7.72, 49.35], [-5.61, 2.26, 48.49], [-8.52, 7.57, 48.37], [-2.24, 1.27, 48.02], [-5.01, 6.17, 47.9], [-4.19, 0.69, 47.85], [-6.75, 1.19, 46.91], [-5.93, 3.91, 46.86], [-8.7, 0.62, 46.76], [-7.1, 6.56, 46.32], [-5.34, 7.86, 46.24], [-3.93, 6.49, 45.49], [-6.47, 2.73, 45.19], [-4.89, 1.26, 44.92], [-8.84, 8.01, 44.84], [-3.11, 2.14, 44.41], [-2.02, 0.44, 44.04], [-6.13, 7.24, 43.8], [-4.56, 5.66, 43.59], [-7.08, 1.84, 43.29], [-3.91, 1.79, 42.53], [-5.67, 0.61, 42.49], [-2.29, 7.88, 42.0], [-4.31, 7.31, 41.83], [-0.3, 0.58, 41.82], [-5.96, 2.15, 40.94], [-6.69, 7.72, 40.94], [-8.71, 7.15, 40.76], [-5.32, 6.22, 40.27], [-2.35, 0.95, 40.23], [-8.64, 0.89, 39.47], [-6.43, 1.17, 39.17], [-4.87, 7.79, 38.97], [-4.24, 2.3, 38.72], [-3.15, 0.59, 38.35], [-6.89, 2.92, 37.92], [-6.11, 5.58, 37.85], [-9.26, 0.01, 37.57], [-7.06, 0.34, 37.28], [-5.65, 7.17, 36.52], [-3.9, 0.28, 36.44], [-7.02, 2.11, 36.0], [-5.06, 2.92, 35.89], [-4.24, 5.65, 35.85], [-6.78, 6.17, 34.84], [-6.0, 0.67, 34.85], [-4.04, 1.45, 34.78], [-2.43, 7.36, 34.3], [-5.36, 4.58, 34.36], [-8.73, 7.36, 33.44], [-6.54, 7.71, 33.18], [-4.99, 5.95, 32.73], [-4.23, 0.53, 32.87], [-3.18, 7.02, 32.43], [-6.7, 1.43, 32.06], [-1.53, 8.07, 31.78], [-4.57, 2.27, 31.57], [-7.01, 7.02, 31.21], [-3.92, 6.79, 30.52], [-5.62, 5.6, 30.67], [-7.22, 0.68, 30.05], [-9.18, 7.92, 29.91], [-5.05, 1.26, 29.82]], "relaxed_positions_A": [[-2.37, 1.37, 7.48], [-4.73, 2.74, 8.1], [-4.73, 0.0, 10.07], [-2.37, 1.37, 11.93], [-4.73, 2.73, 12.92], [-2.37, 1.37, 14.89], [-4.73, 2.73, 15.89], [-4.73, 0.0, 17.73], [-2.37, 1.37, 19.58], [-4.73, 2.73, 20.57], [-2.37, 1.37, 22.54], [-4.74, 2.7, 23.58], [-4.78, 8.15, 25.61], [-2.16, 1.9, 27.66], [-4.9, 2.9, 28.53], [-4.74, 5.47, 7.48], [-7.1, 6.84, 8.1], [-7.1, 4.1, 10.07], [-4.73, 5.47, 11.93], [-7.1, 6.83, 12.92], [-4.73, 5.47, 14.89], [-7.1, 6.83, 15.89], [-7.1, 4.1, 17.73], [-4.73, 5.47, 19.58], [-7.1, 6.83, 20.57], [-4.73, 5.47, 22.54], [-7.12, 6.85, 23.59], [-7.1, 4.1, 25.37], [-6.24, 5.96, 27.74], [-9.12, 6.49, 28.48], [-7.1, 1.37, 7.48], [-9.47, 2.74, 8.1], [-9.46, 0.0, 10.07], [-7.1, 1.37, 11.93], [0.0, 2.73, 12.92], [-7.1, 1.37, 14.89], [0.0, 2.73, 15.89], [0.0, 0.0, 17.73], [-7.1, 1.37, 19.58], [0.0, 2.73, 20.57], [-7.1, 1.37, 22.54], [-9.46, 2.73, 23.53], [-0.14, 0.13, 25.5], [-7.29, 1.62, 27.22], [-8.08, 3.75, 29.41], [-0.0, 5.47, 7.48], [-2.37, 6.84, 8.1], [-2.36, 4.1, 10.07], [0.0, 5.47, 11.93], [-2.37, 6.83, 12.92], [0.0, 5.47, 14.89], [-2.37, 6.83, 15.89], [-2.37, 4.1, 17.73], [0.0, 5.47, 19.58], [-2.37, 6.83, 20.57], [0.0, 5.47, 22.54], [-2.39, 6.85, 23.53], [-2.35, 4.04, 25.25], [-2.25, 6.28, 27.34], [-4.01, 8.01, 28.94], [-0.9, 1.33, 52.92], [-1.86, 6.69, 52.65], [-8.51, 1.86, 52.52], [-0.79, 5.26, 51.73], [-2.41, 4.1, 52.13], [-8.68, 4.04, 51.6], [-6.38, 4.4, 51.32], [-0.08, 6.88, 50.74], [-8.81, 1.36, 50.44], [-3.08, 3.7, 50.22], [-2.09, 1.96, 49.88], [-1.25, 4.63, 49.75], [-9.08, 3.18, 49.46], [-6.96, 3.56, 49.27], [-0.84, 6.3, 48.41], [-3.75, 3.41, 48.29], [-6.94, 5.31, 47.94], [-0.24, 2.0, 47.82], [-8.89, 4.73, 47.77], [-1.98, 5.22, 46.83], [-1.16, 7.95, 46.78], [-3.93, 4.66, 46.68], [-2.33, 2.4, 46.24], [-0.57, 3.7, 46.16], [-8.63, 2.33, 45.41], [-1.7, 6.76, 45.11], [-0.12, 5.29, 44.84], [-4.07, 3.85, 44.76], [-7.81, 6.18, 44.33], [-6.72, 4.47, 43.96], [-1.36, 3.08, 43.72], [-9.26, 1.5, 43.51], [-2.31, 5.88, 43.21], [-8.61, 5.83, 42.45], [-0.9, 4.64, 42.41], [-6.99, 3.72, 41.92], [-9.01, 3.15, 41.75], [-5.0, 4.62, 41.74], [-1.19, 6.19, 40.86], [-1.92, 3.56, 40.86], [-3.94, 2.99, 40.68], [-0.55, 2.06, 40.19], [-7.05, 4.99, 40.15], [-3.87, 4.92, 39.39], [-1.66, 5.21, 39.09], [-0.1, 3.63, 38.89], [-8.94, 6.34, 38.64], [-7.84, 4.63, 38.27], [-2.12, 6.96, 37.84], [-1.34, 1.42, 37.77], [-4.49, 4.05, 37.49], [-2.29, 4.38, 37.2], [-0.88, 3.01, 36.44], [-8.59, 4.32, 36.36], [-2.25, 6.15, 35.92], [-0.29, 6.96, 35.81], [-8.94, 1.49, 35.77], [-2.09, 1.97, 34.83], [-1.24, 4.7, 34.77], [-8.72, 5.54, 34.69], [-7.07, 3.27, 34.22], [-0.65, 0.45, 34.15], [-4.02, 3.14, 33.33], [-1.77, 3.53, 33.07], [-0.15, 2.14, 33.04], [-8.81, 4.75, 32.81], [-7.93, 2.94, 32.36], [-1.96, 5.34, 31.87], [-6.79, 3.95, 30.99], [-9.33, 6.39, 31.5], [-2.25, 2.62, 31.15], [-8.77, 2.27, 30.49], [-1.03, 1.2, 30.29], [-2.18, 4.52, 29.74], [-4.3, 3.98, 30.14], [0.02, 5.07, 29.81], [-5.63, 5.43, 52.92], [-6.6, 2.59, 52.65], [-3.78, 5.96, 52.52], [-5.52, 1.16, 51.73], [-7.15, 0.0, 52.13], [-3.94, 8.14, 51.6], [-1.64, 0.3, 51.32], [-4.82, 2.78, 50.74], [-4.08, 5.46, 50.44], [-7.82, 7.8, 50.22], [-6.82, 6.06, 49.88], [-5.99, 0.53, 49.75], [-4.35, 7.28, 49.46], [-2.23, 7.66, 49.27], [-5.57, 2.2, 48.41], [-8.49, 7.51, 48.29], [-2.2, 1.21, 47.94], [-4.98, 6.1, 47.82], [-4.16, 0.63, 47.77], [-6.72, 1.12, 46.83], [-5.9, 3.85, 46.78], [-8.67, 0.56, 46.68], [-7.07, 6.49, 46.24], [-5.31, 7.8, 46.16], [-3.9, 6.43, 45.41], [-6.44, 2.66, 45.11], [-4.85, 1.19, 44.84], [-8.8, 7.95, 44.76], [-3.08, 2.08, 44.33], [-1.98, 0.37, 43.96], [-6.09, 7.18, 43.72], [-4.53, 5.6, 43.51], [-7.05, 1.78, 43.21], [-3.88, 1.73, 42.45], [-5.64, 0.54, 42.41], [-2.25, 7.82, 41.92], [-4.27, 7.25, 41.75], [-0.26, 0.52, 41.74], [-5.92, 2.09, 40.86], [-6.65, 7.66, 40.86], [-8.67, 7.09, 40.68], [-5.29, 6.16, 40.19], [-2.32, 0.89, 40.15], [-8.61, 0.82, 39.39], [-6.39, 1.11, 39.09], [-4.83, 7.73, 38.89], [-4.21, 2.24, 38.64], [-3.11, 0.53, 38.27], [-6.86, 2.86, 37.84], [-6.07, 5.52, 37.77], [-9.22, -0.05, 37.49], [-7.03, 0.28, 37.2], [-5.62, 7.11, 36.44], [-3.86, 0.22, 36.36], [-6.99, 2.05, 35.92], [-5.03, 2.86, 35.81], [-4.21, 5.59, 35.77], [-6.75, 6.11, 34.81], [-5.97, 0.6, 34.79], [-4.01, 1.4, 34.68], [-2.41, 7.29, 34.24], [-5.33, 4.53, 34.26], [-8.68, 7.3, 33.38], [-6.49, 7.67, 33.09], [-4.95, 5.92, 32.68], [-4.18, 0.48, 32.81], [-3.12, 6.97, 32.33], [-6.65, 1.38, 32.01], [-1.45, 8.07, 31.8], [-4.5, 2.22, 31.48], [-6.97, 6.96, 31.14], [-3.93, 6.87, 30.48], [-5.55, 5.56, 30.59], [-7.17, 0.64, 29.98], [-9.15, 7.87, 29.86], [-5.05, 1.27, 29.71]], "largest_force_eV_per_A": 0.047}, "notes_on_the_results": {"warnings": ["The slab of In₄Sn₃O₁₂ carries a field. The values are less sure for that.", "The joined cell has rearranged, moving an atom of Bi in CaMg₂Bi₂ by 2.4 Å, and another search could end elsewhere.", "The comparison with measurements had no search of the whole zone, and took every spin–orbit shift from r²SCAN, so it doesn't test how the edges of CaMg₂Bi₂ are found here.", "Another pair of endings ties with the first, in this ranking or in the potential's alone, so its values could have come first."], "why_null": "Values of other_endings, valence_offset_eV, conduction_offset_eV, interface_dipole_eV and alignment that aren't known to be sound are left out."}, "run_times": ["structure search with the learned potential PET-MAD and D3 (212 atoms): 1,040 s on 16 vCPUs (AMD EPYC).", "r²SCAN+rVV10 potentials and edges of a bulk crystal in our DFT code, 2 runs (5 to 38 atoms): 5 to 14 s each on 16 vCPUs (AMD EPYC).", "HSE06 band edges of a bulk crystal in our DFT code (5 atoms): 15 s on 16 vCPUs (AMD EPYC).", "HSE06 band edges of a bulk crystal in our DFT code (38 atoms): 17 s on 60 vCPUs (AMD EPYC).", "r²SCAN+rVV10 relaxation of a slab in our DFT code, 7 runs (60 to 212 atoms): 32 to 1,092 s each on 16 vCPUs (AMD EPYC, Intel Xeon).", "r²SCAN+rVV10 single point of a slab in our DFT code, 7 runs (60 to 212 atoms): 43 to 819 s each on 16 vCPUs (AMD EPYC, Intel Xeon).", "HSE06 band edges of CaMg₂Bi₂, at listed points and over the zone, in our DFT code (5 atoms): 13 s on 16 vCPUs (AMD EPYC).", "HSE06 band edges of CaMg₂Bi₂ over the zone, without and with spin–orbit coupling, each started from r²SCAN, in our DFT code (5 atoms): 109 s on 16 vCPUs (Intel Xeon).", "HSE06 band edges of In₄Sn₃O₁₂, at listed points and over the zone, in our DFT code (38 atoms): 38 s on 16 vCPUs (AMD EPYC)."]}